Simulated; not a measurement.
{"material": "F-43m GaSb(111)A on P6₃/mmc WS₂(0001)", "family": "junctions of semiconductors and insulators", "design": {"substrate": "WS2", "film": "GaSb", "fit": 1}, "method": "One abrupt interface between two stoichiometric slabs in vacuum, at 0 K, with the film strained to the substrate. Indices are on the axes of each space group's standard setting. Each crystal was relaxed beforehand in r²SCAN+rVV10 in VASP. The learned potential PET-MAD ranked its faces and endings, and with D3 chose the arrangement, and but for magnetic metals and some other magnets set the film's thinning and inner displacements and each slab's far face, which DFT holds as they are. r²SCAN+rVV10 in our DFT code (PAW, 480 eV, dipole correction) relaxed up to 6 Å on each side of the interface, and the same atoms of each slab alone, for up to three pairs of endings. The values are those of the pair with the highest work of separation less the cost of its two cuts, which is the potential's less what the bare slabs gain in DFT. Band edges are those of the unstrained bulk crystals in HSE06, plus any spin–orbit shift from r²SCAN in VASP, lined up by the atoms' potentials in each slab's middle, and followed to the interface along any field there.", "check_against_measurements": {"summary": "The valence offsets were compared with published measurements on 103 pairs, whatever face was measured, and the conduction offsets on 40, many of them derived from measured gaps. They were 0.91 and 0.93 eV off (root mean square). Half of the valence offsets were within 0.38 eV, but 19 missed by over 1 eV, and the worst by 3.9 eV. Sorted afterwards, those with a face that is said to be made neutral by a partly filled plane, or with a warning of a field, did no better than predicting no change, and those with a gap of over 6 eV were about 1.2 eV off. The work and the dipole are unchecked. About a fifth of the library was added after this comparison: most of its magnets, ordered alloys and semimetals, every crystal of over 24 atoms, and those with Pr, Nd or a noble gas.", "properties": {"valence offset": {"bar": "missed, with a mean error in a change of 0.92 eV, against a bar of 0.35 and 1.76 for predicting no change", "least_change_taken_as_resolved": "0.95 eV"}, "conduction offset": {"bar": "missed, with a mean error in a change of 0.70 eV, against a bar of 0.35 and 1.42 for predicting no change", "least_change_taken_as_resolved": "0.95 eV"}}}, "known_limit": "Our DFT code often warns that a k-mesh, which is shifted off Γ, lacks the crystal's symmetry. For 107 bulk crystals with that warning, the HSE06 gaps were within 0.1 eV of VASP's. Its effect on the slabs is untested.", "warnings": ["Nothing tests how far the two crystals would react in time, or whether this interface could be grown. Other faces, endings or oxygen contents can give very different values."], "caution": "Some of these results are doubtful; see the notes after them.", "substrate": {"formula": "WS2", "space_group": "P6_3/mmc", "lattice_lengths_A": [3.167, 3.167, 12.419], "face": "(0001)", "cells_in_the_ending": 1, "outer_planes_before_relaxing": "S, W at 1.6 Å", "on_the_relaxed_bare_face": "each element's outermost atom lies at a depth of 0.0 Å for S and 1.6 Å for W", "hse06_gap_eV": 1.5, "r2scan_rvv10_gap_without_spin_orbit_coupling_eV": 1.11, "spin_orbit_coupling_included": true, "bare_ionisation_energy_eV": 5.46, "bare_electron_affinity_eV": 3.95}, "film": {"formula": "GaSb", "space_group": "F-43m", "lattice_lengths_A": [6.11, 6.11, 6.11], "face": "(111)A", "cells_in_the_ending": 4, "outer_planes_before_relaxing": "Ga₃, Sb₄ at 0.9 Å", "on_the_relaxed_bare_face": "each element's outermost atom lies at a depth of 0.0 Å for Sb and 0.0 Å for Ga", "note": "The lattice lengths are the unstrained crystal's, and the bare levels the strained film's.", "hse06_gap_eV": 0.61, "r2scan_rvv10_gap_without_spin_orbit_coupling_eV": 0.49, "spin_orbit_coupling_included": true, "bare_ionisation_energy_eV": 4.07, "bare_electron_affinity_eV": 3.46}, "fit": "4 cells of GaSb(111)A on 7 of WS₂(0001), with [1-10] along [5-4-10], in 60.8 Å² and 140 atoms; the film is strained by −3.0% and −3.0% in the plane and +1.6% along its normal", "values": {"valence_offset_eV": 1.09, "conduction_offset_eV": 0.2, "work_of_separation_J_per_m2": 0.34, "shortest_distance_across_A": 3.33, "interface_dipole_eV": -0.29, "alignment": "staggered (type II), with the lower conduction edge in WS₂ and the higher valence edge in GaSb"}, "standard_errors": {}, "definitions": {"valence_offset_eV": "The film's valence edge less the substrate's.", "conduction_offset_eV": "The film's conduction edge less the substrate's.", "work_of_separation_J_per_m2": "The energy to part the interface into two relaxed slabs, with the film still strained.", "shortest_distance_across_A": "The shortest distance between an atom of the substrate and one of the film.", "interface_dipole_eV": "How far joining raises the film's levels against the substrate's, from where a common vacuum level puts them."}, "search": ["the learned potential PET-MAD, with D3's dispersion, relaxed 32 placings of 2 pairs of endings, and has a work of separation of 0.55 J/m² for this one", "WS₂ ends, before relaxing and in one cell of its face, in S, W at 1.6 Å", "GaSb(111)A is made neutral by a partly filled outer plane, and ends, before relaxing and in 4 cells of its face, in Ga₃, Sb₄ at 0.9 Å"], "other_endings": ["in the same DFT with GaSb ending in Sb, Ga₄ at 2.6 Å, which ranks 0.33 J/m² behind: valence offset +0.60 eV, conduction offset −0.29 eV, dipole −0.28 eV and work of separation 0.13 J/m², with a bare ionisation energy of 4.58 eV for GaSb and Sb–S nearest across (its joined cell's furthest atom, of Sb, moved 2.50 Å; less sure, for next to no gap in the joined cell, states deep in a bare slab's gap, a rearranged joined cell and a rearranged bare slab)"], "bonding": "shortest distance across 3.33 Å (Ga–S, the film's atom first); contacts within 1.17 times their covalent radii and 0.7 Å of both atoms' shortest: none", "structure": {"cell_A": [[-1.584, 8.229, 0.0], [-6.335, -5.486, 0.0], [0.0, 0.0, 61.44]], "symbols": "S W S S W S S W S S W S S W S S W S S W S S W S S W S S W S S W S S W S S W S S W S S W S S W S S W S S W S S W S S W S S W S S W S S W S S W S S W S S W S S W S S W S Ga Sb Sb Sb Sb Ga Ga Ga Ga Sb Sb Sb Sb Ga Ga Ga Ga Sb Sb Sb Sb Ga Ga Ga Ga Sb Sb Sb Sb Ga Ga Ga Ga Sb Sb Sb Sb Ga Ga Ga Ga Sb Sb Sb Sb Ga Ga Ga Ga Sb Sb Sb Sb Ga Ga Ga", "substrate_atoms": 84, "positions_from_the_learned_potential_A": [[-3.17, -1.83, 6.74], [-4.75, -0.92, 8.3], [-3.17, -1.83, 9.86], [-4.75, -0.91, 12.92], [-3.17, -1.83, 14.48], [-4.75, -0.91, 16.04], [-3.17, -1.83, 19.13], [-4.75, -0.91, 20.69], [-3.17, -1.83, 22.25], [-4.75, -0.91, 25.29], [-3.16, -1.83, 26.85], [-4.75, -0.91, 28.38], [-4.75, 0.91, 6.74], [-6.34, 1.83, 8.3], [-4.75, 0.91, 9.86], [-6.33, 1.83, 12.92], [-4.75, 0.91, 14.48], [-6.33, 1.83, 16.04], [-4.75, 0.91, 19.13], [-6.33, 1.83, 20.69], [-4.75, 0.91, 22.25], [-6.34, 1.83, 25.31], [-4.75, 0.92, 26.85], [-6.33, 1.79, 28.45], [-1.58, 0.91, 6.74], [-3.17, 1.83, 8.3], [-1.58, 0.91, 9.86], [-3.17, 1.83, 12.92], [-1.58, 0.91, 14.48], [-3.17, 1.83, 16.04], [-1.58, 0.91, 19.13], [-3.17, 1.83, 20.69], [-1.58, 0.91, 22.25], [-3.15, 1.83, 25.3], [-1.58, 0.93, 26.89], [-3.18, 1.84, 28.42], [-3.17, 3.66, 6.74], [-4.75, 4.57, 8.3], [-3.17, 3.66, 9.86], [-4.75, 4.57, 12.92], [-3.17, 3.66, 14.48], [-4.75, 4.57, 16.04], [-3.17, 3.66, 19.13], [-4.75, 4.57, 20.69], [-3.17, 3.66, 22.25], [-4.75, 4.57, 25.3], [-3.16, 3.66, 26.86], [-4.73, 4.59, 28.42], [-6.33, 3.66, 6.74], [-6.34, -3.66, 8.3], [-6.33, 3.66, 9.86], [-6.33, -3.66, 12.92], [-6.33, 3.66, 14.48], [-6.33, -3.66, 16.04], [-6.33, 3.66, 19.13], [-6.33, -3.66, 20.69], [-6.33, 3.66, 22.25], [-6.32, -3.67, 25.31], [-6.32, 3.65, 26.89], [-6.29, -3.64, 28.45], [-6.33, -1.83, 6.74], [-1.58, 4.57, 8.3], [-6.33, -1.83, 9.86], [-1.58, 4.57, 12.92], [-6.33, -1.83, 14.48], [-1.58, 4.57, 16.04], [-6.33, -1.83, 19.13], [-1.58, 4.57, 20.69], [-6.33, -1.83, 22.25], [-1.58, 4.58, 25.3], [-6.33, -1.83, 26.85], [-1.58, 4.55, 28.42], [-1.58, 6.4, 6.74], [-1.58, -0.92, 8.3], [-1.58, 6.4, 9.86], [-1.58, -0.91, 12.92], [-1.58, 6.4, 14.48], [-1.58, -0.91, 16.04], [-1.58, 6.4, 19.13], [-1.58, -0.91, 20.69], [-1.58, 6.4, 22.25], [-1.57, -0.9, 25.31], [-1.59, 6.4, 26.89], [-1.61, -0.89, 28.45], [-4.76, 5.47, 54.7], [-5.53, 3.26, 53.2], [-4.7, -0.99, 53.2], [-1.59, 1.81, 53.41], [-2.47, 5.91, 53.2], [-3.1, 3.56, 52.2], [-2.35, -0.37, 52.2], [-5.66, -3.24, 52.2], [-6.35, 0.9, 52.47], [-3.18, 3.64, 49.56], [-2.39, -0.46, 49.56], [-5.56, -3.21, 49.56], [-6.35, 0.91, 49.68], [-0.8, 4.11, 48.64], [-0.01, -0.01, 48.64], [-3.18, -2.75, 48.64], [-3.97, 1.36, 48.64], [-0.8, 4.11, 46.0], [-0.01, -0.01, 46.0], [-3.18, -2.75, 46.0], [-3.97, 1.36, 46.0], [-4.76, -0.92, 45.06], [-5.55, 3.19, 45.06], [-2.39, 5.94, 45.06], [-1.6, 1.82, 45.06], [-4.76, -0.92, 42.42], [-5.55, 3.19, 42.42], [-2.39, 5.94, 42.42], [-1.6, 1.82, 42.42], [-2.39, -0.46, 41.48], [-3.18, 3.65, 41.48], [-6.35, 0.91, 41.48], [-5.55, -3.21, 41.48], [-2.39, -0.46, 38.84], [-3.18, 3.65, 38.84], [-6.35, 0.91, 38.84], [-5.55, -3.21, 38.84], [-0.01, -0.01, 37.89], [-0.8, 4.11, 37.89], [-3.97, 1.36, 37.89], [-3.18, -2.75, 37.89], [-0.02, -0.0, 35.25], [-0.81, 4.09, 35.28], [-4.0, 1.38, 35.28], [-3.16, -2.74, 35.28], [-5.57, 3.22, 34.28], [-4.77, -0.92, 34.3], [-1.62, 1.81, 34.28], [-2.37, 5.93, 34.28], [-5.22, 3.4, 31.67], [-4.77, -0.93, 31.64], [-1.96, 2.03, 31.67], [-2.39, 5.55, 31.67], [-2.17, -0.54, 31.23], [-5.76, -3.36, 31.18], [-6.38, 1.15, 31.22]], "relaxed_positions_A": [[-3.17, -1.83, 6.74], [-4.75, -0.92, 8.3], [-3.17, -1.83, 9.86], [-4.75, -0.91, 12.92], [-3.17, -1.83, 14.48], [-4.75, -0.91, 16.04], [-3.17, -1.83, 19.13], [-4.75, -0.91, 20.69], [-3.17, -1.83, 22.25], [-4.75, -0.92, 25.28], [-3.17, -1.83, 26.84], [-4.75, -0.92, 28.39], [-4.75, 0.91, 6.74], [-6.34, 1.83, 8.3], [-4.75, 0.91, 9.86], [-6.33, 1.83, 12.92], [-4.75, 0.91, 14.48], [-6.33, 1.83, 16.04], [-4.75, 0.91, 19.13], [-6.33, 1.83, 20.69], [-4.75, 0.91, 22.25], [-6.34, 1.83, 25.29], [-4.75, 0.91, 26.84], [-6.33, 1.82, 28.42], [-1.58, 0.91, 6.74], [-3.17, 1.83, 8.3], [-1.58, 0.91, 9.86], [-3.17, 1.83, 12.92], [-1.58, 0.91, 14.48], [-3.17, 1.83, 16.04], [-1.58, 0.91, 19.13], [-3.17, 1.83, 20.69], [-1.58, 0.91, 22.25], [-3.16, 1.83, 25.29], [-1.58, 0.92, 26.86], [-3.18, 1.83, 28.42], [-3.17, 3.66, 6.74], [-4.75, 4.57, 8.3], [-3.17, 3.66, 9.86], [-4.75, 4.57, 12.92], [-3.17, 3.66, 14.48], [-4.75, 4.57, 16.04], [-3.17, 3.66, 19.13], [-4.75, 4.57, 20.69], [-3.17, 3.66, 22.25], [-4.75, 4.57, 25.29], [-3.17, 3.66, 26.85], [-4.74, 4.58, 28.42], [-6.33, 3.66, 6.74], [-6.34, -3.66, 8.3], [-6.33, 3.66, 9.86], [-6.33, -3.66, 12.92], [-6.33, 3.66, 14.48], [-6.33, -3.66, 16.04], [-6.33, 3.66, 19.13], [-6.33, -3.66, 20.69], [-6.33, 3.66, 22.25], [-6.33, -3.66, 25.29], [-6.33, 3.65, 26.86], [-6.32, -3.65, 28.42], [-6.33, -1.83, 6.74], [-1.58, 4.57, 8.3], [-6.33, -1.83, 9.86], [-1.58, 4.57, 12.92], [-6.33, -1.83, 14.48], [-1.58, 4.57, 16.04], [-6.33, -1.83, 19.13], [-1.58, 4.57, 20.69], [-6.33, -1.83, 22.25], [-1.58, 4.57, 25.29], [-6.33, -1.83, 26.84], [-1.58, 4.56, 28.41], [-1.58, 6.4, 6.74], [-1.58, -0.92, 8.3], [-1.58, 6.4, 9.86], [-1.58, -0.91, 12.92], [-1.58, 6.4, 14.48], [-1.58, -0.91, 16.04], [-1.58, 6.4, 19.13], [-1.58, -0.91, 20.69], [-1.58, 6.4, 22.25], [-1.58, -0.91, 25.29], [-1.59, 6.4, 26.86], [-1.59, -0.91, 28.42], [-4.76, 5.49, 54.88], [-5.53, 3.28, 53.38], [-4.71, -0.98, 53.37], [-1.59, 1.83, 53.59], [-2.47, 5.93, 53.38], [-3.11, 3.58, 52.38], [-2.35, -0.35, 52.38], [-5.66, -3.22, 52.38], [-6.35, 0.92, 52.65], [-3.18, 3.66, 49.74], [-2.39, -0.44, 49.74], [-5.56, -3.19, 49.74], [-6.35, 0.92, 49.86], [-0.8, 4.13, 48.82], [-0.01, 0.01, 48.82], [-3.18, -2.73, 48.82], [-3.97, 1.38, 48.82], [-0.8, 4.13, 46.18], [-0.01, 0.01, 46.18], [-3.18, -2.73, 46.18], [-3.97, 1.38, 46.18], [-4.76, -0.9, 45.24], [-5.56, 3.21, 45.24], [-2.39, 5.96, 45.24], [-1.6, 1.84, 45.24], [-4.76, -0.9, 42.6], [-5.56, 3.21, 42.6], [-2.39, 5.96, 42.6], [-1.6, 1.84, 42.6], [-2.39, -0.45, 41.66], [-3.18, 3.67, 41.66], [-6.35, 0.93, 41.66], [-5.56, -3.19, 41.66], [-2.39, -0.45, 39.02], [-3.18, 3.67, 39.02], [-6.35, 0.93, 39.02], [-5.56, -3.19, 39.02], [-0.01, 0.01, 38.07], [-0.8, 4.13, 38.07], [-3.97, 1.38, 38.07], [-3.18, -2.73, 38.07], [-0.02, -0.02, 35.4], [-0.81, 4.1, 35.45], [-3.97, 1.4, 35.45], [-3.18, -2.75, 35.45], [-5.56, 3.21, 34.44], [-4.76, -0.9, 34.55], [-1.6, 1.83, 34.45], [-2.4, 5.91, 34.44], [-5.23, 3.29, 31.78], [-4.74, -0.84, 31.88], [-1.82, 2.12, 31.8], [-2.57, 5.44, 31.78], [-2.13, -0.45, 31.68], [-5.6, -3.29, 31.69], [-6.56, 1.07, 31.69]], "largest_force_eV_per_A": 0.036}, "notes_on_the_results": {"warnings": ["The slab of GaSb carries a field, by which its levels are put 0.17 eV lower at the interface than in its middle. The values are less sure for that.", "Alone, the slab of GaSb has states deep in its gap, as a face that isn't fully reconstructed does. Its bare levels, the dipole and the work may therefore be far from a real surface's, and so may the line-up where the crystals hardly bond."]}, "run_times": ["structure search with the learned potential PET-MAD and D3 (140 atoms): 210 s on 16 vCPUs (AMD EPYC).", "r²SCAN+rVV10 potentials and edges of a bulk crystal in our DFT code, 2 runs (2 to 6 atoms): 4 to 7 s each on 16 vCPUs (AMD EPYC).", "HSE06 band edges of a bulk crystal in our DFT code, 2 runs (2 to 6 atoms): 8 to 10 s each on 16 vCPUs (AMD EPYC).", "r²SCAN+rVV10 relaxation of a slab in our DFT code, 5 runs (56 to 140 atoms): 33 to 352 s each on 16 vCPUs (AMD EPYC).", "r²SCAN+rVV10 single point of a slab in our DFT code, 5 runs (56 to 140 atoms): 67 to 337 s each on 16 vCPUs (AMD EPYC)."]}